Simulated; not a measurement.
{"material": "P6₄22 TaSi₂(10-10) on R-3m NaInS₂(10-14)", "family": "metals on semiconductors and insulators", "design": {"substrate": "NaInS2", "film": "TaSi2", "fit": 1}, "method": "One abrupt interface between two stoichiometric slabs in vacuum, at 0 K, with the film strained to the substrate. Indices are on the axes of each space group's standard setting. Each crystal was relaxed beforehand in r²SCAN+rVV10 in VASP. The learned potential PET-MAD ranked its faces and endings, and with D3 chose the arrangement, and but for magnetic metals and some other magnets set the film's thinning and inner displacements and each slab's far face, which DFT holds as they are. r²SCAN+rVV10 in our DFT code (PAW, 480 eV, dipole correction) relaxed up to 6 Å on each side of the interface, and the same atoms of each slab alone, for up to three pairs of endings. The values are those of the pair with the highest work of separation less the cost of its two cuts, which is the potential's less what the bare slabs gain in DFT. Band edges are those of the unstrained bulk crystals in HSE06, plus any spin–orbit shift from r²SCAN in VASP, lined up by the atoms' potentials in each slab's middle, and followed to the interface along any field there.", "check_against_measurements": {"summary": "The barriers were compared with published measurements on 249 pairs, whatever face was measured and with a pair's two barriers related by its measured gap, and were 0.45 eV off for electrons and 0.53 for holes (root mean square), with the largest misses on wide gaps. Their differences between two substrates under one metal beat predicting none, though for electrons only narrowly without the gaps of over 5 eV, but those between two metals on one substrate didn't: they were 0.44 eV off against 0.38, though 70% of those measured at 0.2 eV or more had the right sign. The works were compared with those of 62 pairs, mostly from liquid drops on ceramics or glass and then raised by 28% (the median by which the solid metals' calculated surface energies exceed their liquids' measured surface tensions), and were 0.76 J/m² too high on average, most of all on nitrides, SiC and diamond, and their differences were worse than predicting none (1.04 against 0.54 J/m²). The dipole is unchecked. Where two metals' barriers were calculated to differ by 0.65 eV or more, the measured difference was typically a third of that, so a ranking of metals is the calculation's, and may not hold in real contacts. The 25 electron barriers that were calculated at 0.6 eV or less, with 1.5 eV or more for holes, were 0.5 eV too low on average. About a fifth of the library was added after this comparison: most of its magnets, ordered alloys and semimetals, every crystal of over 24 atoms, and those with Pr, Nd or a noble gas. Eleven electron barriers with those metals, seven of them Cr's, were then 0.77 eV off, or 0.43 without Cr on BN, which was 2.2 eV too low. Three more were stopped unfinished.", "properties": {"electron barrier": {"bar": "missed, with an error in a change of substrate of 0.63 eV, against a bar of 0.40 and 1.31 for predicting no change", "least_change_taken_as_resolved": "0.65 eV"}, "hole barrier": {"bar": "missed, with an error in a change of substrate of 0.80 eV, against a bar of 0.40 and 1.71 for predicting no change", "least_change_taken_as_resolved": "0.8 eV"}}, "failed": {"a barrier's change between two metals on one substrate": "an error of 0.44 eV, against a bar of 0.40 and 0.38 for predicting no change", "work of separation": "an error in a change of 1.04 J/m², against a bar of 0.45 and 0.54 for predicting no change"}}, "known_limit": "Against measurements of liquid metals on crystals with a gap, this method's works of separation did worse than predicting no change. They are those of ideal, clean faces, and can be many times the measured ones, above all on diamond, SiC and nitrides. Our DFT code often warns that a k-mesh, which is shifted off Γ, lacks the crystal's symmetry. For 107 bulk crystals with that warning, the HSE06 gaps were within 0.1 eV of VASP's. Its effect on the slabs is untested.", "warnings": ["Nothing tests how far the two crystals would react in time, or whether this interface could be grown. Other faces, endings or oxygen contents can give very different values."], "substrate": {"formula": "NaInS2", "space_group": "R-3m", "lattice_lengths_A": [3.808, 3.808, 19.697], "face": "(10-14)", "cells_in_the_ending": 1, "outer_planes_before_relaxing": "NaInS₂, NaInS₂ at 2.8 Å", "on_the_relaxed_bare_face": "each element's outermost atom lies at a depth of 0.0 Å for S, 0.2 Å for Na and 0.4 Å for In", "hse06_gap_eV": 2.8, "r2scan_rvv10_gap_without_spin_orbit_coupling_eV": 2.29, "spin_orbit_coupling_included": true, "bare_ionisation_energy_eV": 6.07, "bare_electron_affinity_eV": 3.27}, "film": {"formula": "TaSi2", "space_group": "P6_422", "lattice_lengths_A": [4.767, 4.767, 6.553], "face": "(10-10)", "cells_in_the_ending": 1, "outer_planes_before_relaxing": "Ta, Si₂ at 0.7 Å, Si at 1.3 Å, Ta₂ at 2.1 Å", "on_the_relaxed_bare_face": "each element's outermost atom lies at a depth of 0.0 Å for Ta and 0.3 Å for Si", "note": "The lattice lengths are the unstrained crystal's, and the bare levels the strained film's.", "bare_work_function_eV": 3.81}, "fit": "3 cells of TaSi₂(10-10) on 3 of NaInS₂(10-14), with [1-21-3] along [20-2-1], in 90.3 Å² and 165 atoms; the film is strained by −0.4% and −3.3% in the plane and +0.8% along its normal", "values": {"electron_barrier_eV": 0.5, "hole_barrier_eV": 2.3, "work_of_separation_J_per_m2": 1.51, "shortest_distance_across_A": 2.38, "interface_dipole_eV": 0.03}, "standard_errors": {}, "definitions": {"electron_barrier_eV": "The substrate's conduction edge less the Fermi level.", "hole_barrier_eV": "The Fermi level less the substrate's valence edge.", "work_of_separation_J_per_m2": "The energy to part the interface into two relaxed slabs, with the film still strained.", "shortest_distance_across_A": "The shortest distance between an atom of the substrate and one of the film.", "interface_dipole_eV": "How far joining raises the film's levels against the substrate's, from where a common vacuum level puts them."}, "search": ["the learned potential PET-MAD, with D3's dispersion, relaxed 32 placings of 2 pairs of endings, and has a work of separation of 1.66 J/m² for this one", "NaInS₂ ends, before relaxing and in one cell of its face, in NaInS₂, NaInS₂ at 2.8 Å", "TaSi₂ ends, before relaxing and in one cell of its face, in Ta, Si₂ at 0.7 Å, Si at 1.3 Å, Ta₂ at 2.1 Å", "TaSi₂ is chiral, and the search may have laid it in either hand"], "other_endings": ["in the same DFT with TaSi₂ ending in Si₂, Si at 0.7 Å, Ta₂ at 1.4 Å, Si at 2.2 Å, which ranks 0.68 J/m² behind: electron barrier 0.26 eV, hole barrier 2.55 eV, dipole +1.07 eV and work of separation 0.87 J/m², with a bare work function of 4.59 eV for TaSi₂ and Si–S nearest across (its joined cell's furthest atom, of In, moved 0.61 Å)"], "bonding": "shortest distance across 2.38 Å (Ta–S, the film's atom first); contacts within 1.17 times their covalent radii and 0.7 Å of both atoms' shortest: Ta–S 4.4 per nm² at 2.38–2.73 Å, Si–In 2.2 per nm² at 2.69 Å, Ta–Na 2.2 per nm² at 3.13 Å, Si–Na 4.4 per nm² at 3.17–3.22 Å", "structure": {"cell_A": [[0.0, 7.902, 0.0], [-11.423, 0.0, 0.0], [0.0, 0.0, 44.8]], "symbols": "S Na In S S Na In S S Na In S S Na In S S Na In S S Na In S S Na In S S Na In S S Na In S S Na In S S Na In S S Na In S S Na In S S Na In S S Na In S S Na In S S Na In S S Na In S S Na In S S Na In S S Na In S Si Si Si Ta Ta Si Si Si Ta Si Si Si Ta Ta Si Si Si Ta Si Si Si Ta Ta Si Si Si Ta Si Si Si Ta Ta Si Si Si Ta Si Si Si Ta Ta Si Si Si Ta Si Si Si Ta Ta Si Si Si Ta Si Si Si Ta Ta Si Si Si Ta Si Si Si Ta Ta Si Si Si Ta Si Si Si Ta Ta Si Si Si Ta", "substrate_atoms": 84, "positions_from_the_learned_potential_A": [[-5.71, 6.94, 7.26], [-3.8, 4.76, 7.42], [-3.8, 0.69, 7.69], [-5.71, 2.56, 7.56], [-3.81, 0.84, 10.23], [-5.71, 6.6, 10.17], [-5.71, 2.69, 10.21], [-3.81, 4.49, 10.3], [-5.71, 2.69, 12.87], [-3.81, 0.56, 12.97], [-3.81, 4.51, 12.97], [-5.71, 6.34, 13.06], [-3.81, 4.52, 15.61], [-5.71, 2.4, 15.71], [-5.71, 6.35, 15.71], [-3.81, 0.27, 15.8], [-5.71, 6.36, 18.35], [-3.81, 4.23, 18.45], [-3.81, 0.28, 18.45], [-5.71, 2.11, 18.54], [-3.84, 0.28, 21.06], [-5.72, 6.02, 21.16], [-5.72, 2.13, 21.09], [-3.75, 3.87, 21.5], [-5.71, 1.96, 23.85], [-7.62, 7.88, 23.92], [-7.6, 3.99, 23.98], [-5.76, 5.79, 23.94], [-1.9, 6.94, 7.26], [-11.42, 4.76, 7.42], [-11.42, 0.69, 7.69], [-1.91, 2.56, 7.56], [-11.42, 0.84, 10.23], [-1.9, 6.6, 10.17], [-1.9, 2.69, 10.21], [-0.0, 4.49, 10.3], [-1.9, 2.69, 12.87], [-0.0, 0.56, 12.97], [-0.0, 4.51, 12.97], [-1.9, 6.34, 13.06], [-0.0, 4.52, 15.61], [-1.9, 2.4, 15.71], [-1.9, 6.35, 15.71], [-0.0, 0.27, 15.8], [-1.9, 6.36, 18.35], [0.0, 4.23, 18.45], [-0.0, 0.28, 18.45], [-1.9, 2.11, 18.54], [-11.41, 0.27, 21.05], [-1.9, 6.07, 21.24], [-1.91, 2.03, 21.19], [-0.1, 3.9, 21.48], [-1.95, 1.79, 24.09], [-4.04, 7.8, 23.7], [-3.72, 4.23, 24.08], [-1.85, 6.17, 24.13], [-9.51, 6.94, 7.26], [-7.61, 4.76, 7.42], [-7.61, 0.69, 7.69], [-9.52, 2.56, 7.56], [-7.62, 0.84, 10.23], [-9.52, 6.6, 10.17], [-9.52, 2.69, 10.21], [-7.62, 4.49, 10.3], [-9.52, 2.69, 12.87], [-7.62, 0.56, 12.97], [-7.62, 4.51, 12.97], [-9.52, 6.34, 13.06], [-7.62, 4.52, 15.61], [-9.52, 2.4, 15.71], [-9.52, 6.35, 15.71], [-7.62, 0.27, 15.8], [-9.52, 6.36, 18.35], [-7.62, 4.23, 18.45], [-7.62, 0.28, 18.45], [-9.52, 2.11, 18.54], [-7.59, 0.29, 21.09], [-9.52, 6.02, 21.08], [-9.51, 2.1, 21.19], [-7.59, 3.91, 21.36], [-9.47, 2.12, 23.79], [-11.2, 0.06, 23.71], [-0.09, 3.74, 24.07], [-9.53, 5.89, 23.83], [-11.11, 0.82, 37.54], [-7.95, 1.81, 37.54], [-9.52, 5.26, 37.08], [-9.16, 7.66, 36.33], [-9.9, 2.86, 36.33], [-7.62, 3.95, 35.72], [-8.0, 1.56, 34.9], [-11.06, 1.06, 34.9], [-5.72, 2.63, 34.27], [-9.26, 7.69, 33.62], [-9.8, 2.83, 33.62], [-7.62, 3.95, 33.0], [-11.11, 1.11, 32.22], [-7.94, 1.51, 32.22], [-5.72, 2.63, 31.5], [-9.88, 2.86, 30.81], [-9.18, 7.66, 30.8], [-7.63, 3.95, 30.21], [-11.18, 1.12, 29.48], [-7.89, 1.51, 29.49], [-9.51, 5.25, 28.9], [-9.24, 7.67, 28.12], [-9.83, 2.84, 28.13], [-7.62, 3.95, 27.12], [-7.91, 1.48, 26.78], [-11.19, 1.12, 26.75], [-5.75, 2.55, 26.13], [-3.49, 3.46, 37.54], [-0.33, 4.44, 37.54], [-1.91, 7.9, 37.08], [-1.54, 2.39, 36.33], [-2.29, 5.5, 36.33], [-0.01, 6.58, 35.72], [-0.39, 4.2, 34.9], [-3.44, 3.69, 34.9], [-9.53, 5.26, 34.27], [-1.65, 2.43, 33.62], [-2.18, 5.47, 33.62], [-0.01, 6.58, 33.0], [-3.5, 3.75, 32.22], [-0.33, 4.15, 32.22], [-9.53, 5.27, 31.5], [-2.26, 5.51, 30.81], [-1.56, 2.39, 30.8], [-0.01, 6.59, 30.18], [-3.56, 3.75, 29.52], [-0.26, 4.14, 29.52], [-1.92, 7.9, 28.82], [-1.61, 2.47, 28.13], [-2.22, 5.43, 28.14], [-0.05, 6.58, 27.27], [-0.23, 4.14, 26.74], [-3.6, 3.75, 26.74], [-9.51, 5.36, 26.14], [-7.3, 6.09, 37.54], [-4.14, 7.08, 37.54], [-5.72, 2.63, 37.08], [-5.35, 5.03, 36.33], [-6.1, 0.23, 36.33], [-3.82, 1.31, 35.72], [-4.19, 6.83, 34.9], [-7.25, 6.33, 34.9], [-1.91, 7.9, 34.27], [-5.45, 5.06, 33.62], [-5.99, 0.2, 33.62], [-3.82, 1.32, 33.0], [-7.3, 6.38, 32.22], [-4.14, 6.78, 32.22], [-1.91, 7.9, 31.49], [-6.07, 0.24, 30.81], [-5.37, 5.03, 30.81], [-3.82, 1.31, 30.18], [-7.36, 6.38, 29.48], [-4.07, 6.77, 29.49], [-5.74, 2.64, 28.9], [-5.42, 5.05, 28.14], [-6.0, 0.22, 28.13], [-3.78, 1.31, 27.26], [-4.06, 6.77, 26.75], [-7.32, 6.41, 26.77], [-1.91, 7.89, 25.98]], "relaxed_positions_A": [[-5.71, 6.94, 7.26], [-3.8, 4.76, 7.42], [-3.8, 0.69, 7.69], [-5.71, 2.56, 7.56], [-3.81, 0.84, 10.23], [-5.71, 6.6, 10.17], [-5.71, 2.69, 10.21], [-3.81, 4.49, 10.3], [-5.71, 2.69, 12.87], [-3.81, 0.56, 12.97], [-3.81, 4.51, 12.97], [-5.71, 6.34, 13.06], [-3.81, 4.52, 15.61], [-5.71, 2.4, 15.71], [-5.71, 6.35, 15.71], [-3.81, 0.27, 15.8], [-5.71, 6.36, 18.35], [-3.81, 4.23, 18.45], [-3.81, 0.28, 18.45], [-5.71, 2.11, 18.54], [-3.84, 0.26, 21.04], [-5.73, 6.01, 21.18], [-5.72, 2.13, 21.12], [-3.75, 3.86, 21.46], [-5.74, 1.96, 23.82], [-7.62, 7.86, 23.99], [-7.61, 3.96, 24.01], [-5.75, 5.72, 23.94], [-1.9, 6.94, 7.26], [-11.42, 4.76, 7.42], [-11.42, 0.69, 7.69], [-1.91, 2.56, 7.56], [-11.42, 0.84, 10.23], [-1.9, 6.6, 10.17], [-1.9, 2.69, 10.21], [0.0, 4.49, 10.3], [-1.9, 2.69, 12.87], [0.0, 0.56, 12.97], [0.0, 4.51, 12.97], [-1.9, 6.34, 13.06], [0.0, 4.52, 15.61], [-1.9, 2.4, 15.71], [-1.9, 6.35, 15.71], [0.0, 0.27, 15.8], [-1.9, 6.36, 18.35], [0.0, 4.23, 18.45], [0.0, 0.28, 18.45], [-1.9, 2.11, 18.54], [-11.41, 0.25, 21.04], [-1.9, 6.07, 21.25], [-1.91, 2.01, 21.25], [-0.09, 3.89, 21.45], [-1.96, 1.82, 23.99], [-4.05, 7.78, 23.71], [-3.69, 4.17, 24.09], [-1.85, 6.13, 24.09], [-9.51, 6.94, 7.26], [-7.61, 4.76, 7.42], [-7.61, 0.69, 7.69], [-9.52, 2.56, 7.56], [-7.62, 0.84, 10.23], [-9.52, 6.6, 10.17], [-9.52, 2.69, 10.21], [-7.62, 4.49, 10.3], [-9.52, 2.69, 12.87], [-7.62, 0.56, 12.97], [-7.62, 4.51, 12.97], [-9.52, 6.34, 13.06], [-7.62, 4.52, 15.61], [-9.52, 2.4, 15.71], [-9.52, 6.35, 15.71], [-7.62, 0.27, 15.8], [-9.52, 6.36, 18.35], [-7.62, 4.23, 18.45], [-7.62, 0.28, 18.45], [-9.52, 2.11, 18.54], [-7.6, 0.28, 21.07], [-9.51, 6.01, 21.09], [-9.51, 2.11, 21.2], [-7.6, 3.91, 21.31], [-9.48, 2.13, 23.78], [-11.19, 0.06, 23.72], [-0.1, 3.8, 24.07], [-9.51, 5.85, 23.81], [-11.11, 0.82, 37.62], [-7.95, 1.8, 37.61], [-9.52, 5.26, 37.16], [-9.15, 7.66, 36.41], [-9.9, 2.86, 36.41], [-7.62, 3.94, 35.8], [-8.0, 1.56, 34.98], [-11.05, 1.05, 34.98], [-5.72, 2.62, 34.35], [-9.26, 7.69, 33.7], [-9.8, 2.83, 33.7], [-7.62, 3.94, 33.08], [-11.11, 1.11, 32.3], [-7.94, 1.51, 32.3], [-5.71, 2.62, 31.55], [-9.88, 2.85, 30.86], [-9.18, 7.67, 30.86], [-7.62, 3.94, 30.26], [-11.2, 1.14, 29.53], [-7.87, 1.5, 29.54], [-9.5, 5.25, 28.93], [-9.28, 7.71, 28.15], [-9.8, 2.83, 28.16], [-7.62, 3.94, 27.16], [-7.85, 1.46, 26.82], [-11.25, 1.13, 26.76], [-5.73, 2.55, 26.13], [-3.49, 3.45, 37.62], [-0.33, 4.44, 37.61], [-1.91, 7.89, 37.16], [-1.54, 2.39, 36.41], [-2.29, 5.49, 36.41], [-0.01, 6.57, 35.8], [-0.39, 4.19, 34.98], [-3.44, 3.69, 34.98], [-9.53, 5.26, 34.35], [-1.65, 2.42, 33.7], [-2.18, 5.46, 33.7], [-0.01, 6.58, 33.08], [-3.5, 3.74, 32.3], [-0.33, 4.14, 32.3], [-9.53, 5.26, 31.55], [-2.26, 5.49, 30.86], [-1.56, 2.4, 30.86], [-0.01, 6.58, 30.2], [-3.58, 3.76, 29.57], [-0.24, 4.12, 29.56], [-1.91, 7.9, 28.85], [-1.64, 2.47, 28.18], [-2.19, 5.42, 28.18], [-0.05, 6.59, 27.29], [-0.18, 4.09, 26.74], [-3.63, 3.77, 26.75], [-9.51, 5.35, 26.13], [-7.3, 6.09, 37.62], [-4.14, 7.07, 37.61], [-5.72, 2.62, 37.16], [-5.35, 5.02, 36.41], [-6.1, 0.23, 36.41], [-3.82, 1.31, 35.8], [-4.19, 6.83, 34.98], [-7.25, 6.32, 34.98], [-1.91, 7.89, 34.35], [-5.45, 5.06, 33.7], [-5.99, 0.2, 33.7], [-3.81, 1.31, 33.08], [-7.3, 6.38, 32.3], [-4.14, 6.78, 32.3], [-1.91, 7.89, 31.54], [-6.07, 0.22, 30.86], [-5.37, 5.03, 30.86], [-3.82, 1.3, 30.21], [-7.38, 6.39, 29.54], [-4.05, 6.75, 29.54], [-5.74, 2.63, 28.93], [-5.45, 5.05, 28.16], [-5.96, 0.18, 28.16], [-3.77, 1.29, 27.27], [-4.01, 6.76, 26.77], [-7.38, 6.43, 26.81], [-1.91, 7.87, 26.0]], "largest_force_eV_per_A": 0.075}, "run_times": ["structure search with the learned potential PET-MAD and D3 (165 atoms): 283 s on 16 vCPUs (AMD EPYC).", "r²SCAN+rVV10 potentials and edges of a bulk crystal in our DFT code (4 atoms): 4 s on 16 vCPUs (AMD EPYC).", "HSE06 band edges of a bulk crystal in our DFT code (4 atoms): 7 s on 16 vCPUs (AMD EPYC).", "r²SCAN+rVV10 relaxation of a slab in our DFT code, 5 runs (81 to 165 atoms): 25 to 255 s each on 16 vCPUs (AMD EPYC, Intel Xeon).", "r²SCAN+rVV10 single point of a slab in our DFT code, 5 runs (81 to 165 atoms): 43 to 325 s each on 16 vCPUs (AMD EPYC, Intel Xeon)."]}